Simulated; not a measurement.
{"formula": "V5Ru6Zn", "space_group": "Cmmm", "property": "magnetocrystalline anisotropy and orbital moments", "method": {"name": "r²SCAN with spin–orbit coupling, in the projected form, by second variation, summed by tetrahedra", "program": "dft", "known_error": "On 20 ferromagnetic metals in our tests, given their measured structures and orders, it had the measured easy direction for 16 and the anisotropy constant within a factor of two for 10, but another order can reverse its sign. r²SCAN has no unique form for spins that can tilt. On 60 random magnets with small cells, in the DFT code but with smearing, older PAW data and coarser k-meshes, the spin–orbit part in its multicollinear form, which we trust less, differed from the projected form's by a median of 21%, and had the other sign for 6. In the projected form, second variation came within 10% of self-consistent runs for 56 of the 58 of those that had both."}, "notes": ["The anisotropy is for 0 K, and includes the dipolar energy. We haven't tested the orbital moments against measurements.", "An element's sites are numbered as they come in the structure.", "The remaining notes are on the crystal's structure and ground state.", "r²SCAN can give a metal moments that are too large, or that the real one lacks, and can choose the wrong order."], "caution": "Some of these results are doubtful; see the notes after them.", "structure": {"cell": {"a": 4.21, "b": 12.673, "c": 5.989}, "sites": [["V", "2a", 0, 0, 0], ["V", "4i", 0, 0.3303, 0], ["V", "4j", 0, 0.3386, 0.5], ["Ru", "4l", 0, 0.5, 0.2466], ["Ru", "8n", 0, 0.1683, 0.2524], ["Zn", "2d", 0, 0, 0.5]], "relaxed_in": "r²SCAN", "starting_structure": "a guess, made by putting other elements into another crystal's structure, and relaxing or resizing it with learned potentials"}, "values": {"anisotropy_constant_MJ_per_m3": 0.022, "anisotropy_energy_meV_per_magnetic_atom": 0.0072, "easy_axis": "a", "hard_axis": "b", "direction_is_clear_of_the_k_point_error": false, "spin_magnetisation_T": 0.16, "orbital_moments_μB": {"spins along a": {"V1": -0.003, "V2": -0.003, "V3": -0.001, "Ru1": 0.007, "Ru2": 0.01}, "spins along c": {"V1": 0.003, "V2": 0.0, "V3": -0.008, "Ru1": 0.007, "Ru2": 0.009}}}, "ground_state": {"method": "r²SCAN", "program": "dft", "energy_above_hull_meV_per_atom": 14, "magnetic_order": "ferromagnetic"}, "notes_on_the_results": {"notes": ["Spin–orbit coupling is added to the collinear state by second variation. In r²SCAN the spin moments within atomic spheres are V1 0.39, V2 0.75, V3 0.38, Ru1 −0.10, Ru2 −0.12 μB. The magnetic atoms are taken to be those of V1 and V2.", "The easiest direction comes out as a. Spins along c cost 0.0072 meV per magnetic atom more, and along b, the hardest, 0.0460. The barrier between the first two is K = 0.0216 MJ/m³, to within about 0.0250 from the k-points and how they are summed. K is too near its error, so which direction is easier isn't settled.", "In meV per magnetic atom, the energy along c less that along a is made of −0.0006 from spin–orbit coupling in second variation with smearing, +0.0067 from removing the smearing and +0.0011 from the dipolar fields between the atoms (without a sample's shape). Half the change in each element's spin–orbit energy is V −0.0064, Ru +0.0041, Zn +0.0007. That splits what two elements cause together equally between them, and would add up to the first part if second order were exact. The shares leave out what removing the smearing adds, so they are at best a rough guide to which element causes the anisotropy.", "Orbital moments are means over a site's atoms, projected on orthogonalised (Löwdin) atomic orbitals, in second variation, and positive where parallel to the atom's spin.", "The anisotropy field 2|K|/M would be 0.336 T and the hardness 1.02, but no field, magnetic hardness or energy product is given as a value, since K's sign isn't settled.", "The elements' parts nearly cancel, so second variation may be far off a self-consistent result.", "The dipolar part is summed over the spin density of the run without spin–orbit coupling. It leaves out each atom's field on itself, taking an atom to be all the points that lie nearest to it. With touching spheres as the atoms, it would be +0.0012 meV per magnetic atom, in place of +0.0011.", "In its projected form, r²SCAN sees the spin density only along the direction that is being tested, so a tilt of the spins away from that direction has no exchange field.", "The finest k-mesh has 2,400 points. The directions' energies are summed on it by tetrahedra, which have no smearing but converge more slowly with the k-mesh. The density, the spin and orbital moments and the elements' shares have a Gaussian smearing of 0.1 eV. The PAW data and the cutoff, of 495 eV, are the defaults of the DFT code."]}, "run_times": {"this_property": ["r²SCAN single point (12 atoms, 300 k-points, spin-polarised): 14 s on 8 vCPUs (Intel Xeon).", "NumPy and SciPy, dipolar sum over the spin density: 3 s on 8 vCPUs (Intel Xeon).", "r²SCAN single point with force-theorem magnetic anisotropy, continued from the converged state (12 atoms, 300 k-points, 2,400-point k-mesh for the non-self-consistent bands, spin-polarised): 3.4 min on 8 vCPUs (Intel Xeon).", "Together these used 29 vCPU-minutes."]}}